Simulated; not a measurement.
{"title": "S dissolved in Ru, between its sites and at its vacancies", "series": ["Light impurities in Ru, at vacancies", "Light impurities in Ru, between the sites", "S in elemental metals, at vacancies", "S in elemental metals, between the sites"], "method": "Plane-wave PAW DFT in VASP 6.6.1, in a neutral periodic cell of the ideal crystal, of fixed size, with no spin–orbit coupling. The supercells have no spin, though PBEsol tested the guest's main structures for a moment. The learned potentials PET-OMat-S 1.0 and PET-MAD-S 1.6 proposed structures and shaped the optimiser's steps, and give none of the values. r²SCAN relaxed them with quicker settings: a coarse 3×3×2 k-mesh, a smearing of 0.2 eV, a cutoff of 400 eV, and softer PAW datasets, some with fewer semicore shells. Those also gave the guest's force constants, by central differences with the host held still. Its final energies are single points at 500 eV, with the recommended or harder datasets, on a 6×6×5 mesh in the coarse mesh's density (Harris's energy), extrapolated from a smearing of 0.1 eV to none. For those each structure was given any symmetry that it had within 0.1 Å, and stretched to those datasets' lattice, which was relaxed at 800 eV. r²SCAN+rVV10, PBEsol and RPBE gave single points at those structures on the coarse mesh, stretched to each one's own lattice (for r²SCAN+rVV10 only to first order, by the pressure), and take r²SCAN's correction for the mesh and its force constants. Each relaxed its own gases and elements.", "search": "Each potential relaxed the guest from starts all over the crystal and within 2.8 Å of each vacancy, and shook the lowest forms. r²SCAN screened the unlike low ones by single points, and relaxed the likeliest. A lower form can be missed, and the guest meets no other defect or guest. Twenty random cases were searched again, harder and from another seed but with the same potentials. They gave no lower interstitial, and one trap that was 0.04 eV lower. ", "definitions": "A solution energy is that of putting one guest atom in the crystal, in the lowest form found, and is positive where that costs energy. It's static unless it has the zero-point energies, of the guest and the gas alone. At a vacancy the guest may take the empty site or lie beside it, and the removed atom joins the host. A binding energy is that gained when an interstitial guest meets a vacancy that is already there. A solubility is the guests per host atom in equilibrium with 1 bar of each named gas, for an ideal gas and guests that don't meet. Above about −2 it only says how far the guest's activity must fall for the solution to be dilute, and any compound that the guest forms with the host would cap it. Values at a temperature count the guest's own harmonic vibrations and its equivalent places, but not the host's vibrations, expansion, melting or changes of phase, which can be worth a decade or two. A relaxation volume is the defect's swelling of the crystal at a fixed shape: the rise in the cell's pressure times its volume, over the bulk modulus for an even scaling of the perfect crystal. A free crystal's can differ much where the crystal is anisotropic or its atoms shift under pressure, and a small one even in sign. The strain energy is roughly what the even swelling would release, and hasn't been taken off.", "known_errors": "We found no sound measurement for this sort of guest and host, so these values are unchecked. In tests, a still finer mesh moved solution and binding energies by up to 0.07 eV (6%) in eight cases, harder datasets at 600 eV by up to 0.04 eV (1%) in six, and a self-consistent density moved five solution energies by up to 0.03 eV (1%). Seventeen metals' vacancies were within 3% of a second program's. The fine mesh's own correction can be 0.6 eV (20 to 60%), so the other methods, which borrow it, aren't wholly independent. The cell's size wasn't tested. Relaxation volumes come from the coarse mesh, and were up to 12% off for five interstitials, and probably about 20% for copper's vacancy, though one doubtful test gave 50%.", "doubts": ["Some of these results are doubtful; see the notes after them."], "host": {"name": "Ru", "structure": "hexagonal close-packed", "space_group": "P6_3/mmc (194)", "r²SCAN lattice constants, Å": [2.708, 2.708, 4.268], "r²SCAN bulk modulus, under a uniform stretch with no relaxation, GPa": 339, "supercell": "96 sites, about 11 Å or more from their images"}, "forms": {"as an interstitial": {"solution energy, eV": {"from S₂ gas": {"static": {"r²SCAN": 3.37, "r²SCAN+rVV10": 3.3, "PBEsol": 3.13, "RPBE": 3.37}, "with zero-point energies": {"r²SCAN": 3.43, "r²SCAN+rVV10": 3.36, "PBEsol": 3.2, "RPBE": 3.43}}, "from H₂S, leaving H₂": {"static": {"r²SCAN": 4.19, "r²SCAN+rVV10": 4.11, "PBEsol": 4.1, "RPBE": 4.14}, "with zero-point energies": {"r²SCAN": 4.14, "r²SCAN+rVV10": 4.06, "PBEsol": 4.05, "RPBE": 4.1}}}, "agreement": "r²SCAN, r²SCAN+rVV10, PBEsol and RPBE put the static solution energy from S₂ gas from 3.13 to 3.37 eV, a spread of 7% of r²SCAN's value.", "log₁₀ of the solubility in this form": {"under S₂": {"100 °C": {"r²SCAN": -51.5, "r²SCAN+rVV10": -50.5, "PBEsol": -48.3, "RPBE": -51.5}, "400 °C": {"r²SCAN": -31.0, "r²SCAN+rVV10": -30.4, "PBEsol": -29.2, "RPBE": -31.0}, "800 °C": {"r²SCAN": -21.4, "r²SCAN+rVV10": -21.0, "PBEsol": -20.3, "RPBE": -21.4}}, "under H₂S and H₂": {"100 °C": {"r²SCAN": -59.4, "r²SCAN+rVV10": -58.4, "PBEsol": -58.2, "RPBE": -58.8}, "400 °C": {"r²SCAN": -34.3, "r²SCAN+rVV10": -33.8, "PBEsol": -33.6, "RPBE": -34.0}, "800 °C": {"r²SCAN": -22.6, "r²SCAN+rVV10": -22.2, "PBEsol": -22.1, "RPBE": -22.4}}}, "r²SCAN's lowest form": {"form": "The guest lies 1.89 Å from the nearest site, which is one of Ru.", "guest's nearest atoms' distances, Å": {"Ru": [2.13, 2.13, 2.13, 2.13, 2.13, 2.13]}, "guest's Bader charge, e": -0.49, "guest's Bader volume, Å³": 10.2, "quanta of the guest's vibrations, meV": [53, 62, 62], "relaxation volume, Å³": 18.3, "strain energy of the fixed cell, eV": 0.27, "atoms around the guest (x y z from it, Å)": "Ru 0.00 1.78 -1.17; Ru -1.54 -0.89 -1.17; Ru 1.54 -0.89 -1.17; Ru -1.54 0.89 1.17; Ru 1.54 0.89 1.17; Ru 0.00 -1.78 1.17; Ru -2.74 1.58 -1.09; Ru 2.74 1.58 -1.09; Ru 0.00 -3.17 -1.09; Ru 0.00 3.17 1.09; Ru 2.74 -1.58 1.09; Ru -2.74 -1.58 1.09"}}, "at a vacancy": {"lone vacancy's formation energy, eV": {"r²SCAN": 2.8, "r²SCAN+rVV10": 2.97, "PBEsol": 3.03, "RPBE": 2.64}, "solution energy, with the making of the vacancy, eV": {"from S₂ gas": {"static": {"r²SCAN": 1.27, "r²SCAN+rVV10": 1.12, "PBEsol": 0.85, "RPBE": 1.43}, "with zero-point energies": {"r²SCAN": 1.28, "r²SCAN+rVV10": 1.13, "PBEsol": 0.86, "RPBE": 1.44}}, "from H₂S, leaving H₂": {"static": {"r²SCAN": 2.08, "r²SCAN+rVV10": 1.93, "PBEsol": 1.82, "RPBE": 2.2}, "with zero-point energies": {"r²SCAN": 1.98, "r²SCAN+rVV10": 1.83, "PBEsol": 1.72, "RPBE": 2.1}}}, "binding energy, eV": {"static": {"r²SCAN": 4.9, "r²SCAN+rVV10": 5.15, "PBEsol": 5.31, "RPBE": 4.57}, "with zero-point energies": {"r²SCAN": 4.96, "r²SCAN+rVV10": 5.2, "PBEsol": 5.36, "RPBE": 4.63}}, "agreement": "r²SCAN, r²SCAN+rVV10, PBEsol and RPBE put the static binding energy from 4.57 to 5.31 eV, a spread of 15% of r²SCAN's value.", "log₁₀ of the vacancies per host atom that would trap half of the guests": {"100 °C": {"r²SCAN": -68.5, "r²SCAN+rVV10": -71.8, "PBEsol": -73.9, "RPBE": -64.0}, "400 °C": {"r²SCAN": -38.8, "r²SCAN+rVV10": -40.7, "PBEsol": -41.9, "RPBE": -36.4}, "800 °C": {"r²SCAN": -25.1, "r²SCAN+rVV10": -26.3, "PBEsol": -27.0, "RPBE": -23.6}}, "log₁₀ of the solubility in this form, with vacancies in equilibrium": {"under S₂": {"100 °C": {"r²SCAN": -20.9, "r²SCAN+rVV10": -18.8, "PBEsol": -15.3, "RPBE": -23.1}, "400 °C": {"r²SCAN": -13.1, "r²SCAN+rVV10": -12.0, "PBEsol": -10.0, "RPBE": -14.3}, "800 °C": {"r²SCAN": -9.4, "r²SCAN+rVV10": -8.7, "PBEsol": -7.5, "RPBE": -10.2}}, "under H₂S and H₂": {"100 °C": {"r²SCAN": -28.8, "r²SCAN+rVV10": -26.7, "PBEsol": -25.2, "RPBE": -30.5}, "400 °C": {"r²SCAN": -16.4, "r²SCAN+rVV10": -15.3, "PBEsol": -14.5, "RPBE": -17.4}, "800 °C": {"r²SCAN": -10.6, "r²SCAN+rVV10": -9.9, "PBEsol": -9.3, "RPBE": -11.2}}}, "in r²SCAN": {"form": "The guest is on a site of Ru, 0.49 Å from its centre.", "guest's nearest atoms' distances, Å": {"Ru": [2.35, 2.35, 2.45, 2.45, 2.62, 2.8, 2.8, 2.85, 2.85]}, "guest's Bader charge, e": -0.53, "guest's Bader volume, Å³": 13.8, "quanta of the guest's vibrations, meV": [16, 21, 29], "relaxation volume, Å³": 1.7, "strain energy of the fixed cell, eV": 0.0, "atoms around the guest (x y z from it, Å)": "Ru 1.39 -0.44 -1.83; Ru -1.39 -0.44 -1.83; Ru 1.37 -2.01 0.33; Ru -1.37 -2.01 0.33; Ru 0.00 1.92 -1.79; Ru 2.76 0.38 0.33; Ru -2.76 0.38 0.33; Ru 1.35 -0.40 2.48; Ru -1.35 -0.40 2.48; Ru -1.37 2.74 0.34; Ru 1.37 2.74 0.34; Ru 0.00 1.93 2.48; Ru 0.00 -2.77 -1.82"}}}, "notes_on_the_results": {"doubts": ["The fixed cell holds 0.27 eV of strain with the lowest interstitial, and in a larger one its energy would probably be lower by half of that or more."]}, "run_times": ["a perfect crystal, relaxed in r²SCAN in VASP, 3 runs (2 atoms): 57 to 216 s each on 32 vCPUs (AMD EPYC, Intel Xeon).", "a perfect crystal, relaxed in PBEsol in VASP, 2 runs (2 atoms): 61 to 92 s each on 32 vCPUs (AMD EPYC).", "a perfect crystal, relaxed in RPBE in VASP, 2 runs (2 atoms): 104 to 131 s each on 32 vCPUs (AMD EPYC).", "a perfect crystal, relaxed in r²SCAN+rVV10 in VASP, 2 runs (2 atoms): 146 to 169 s each on 32 vCPUs (AMD EPYC, Intel Xeon).", "a reference gas, relaxed in r²SCAN in VASP, with its vibrations, 3 runs (2 to 3 atoms): 197 to 384 s each on 16 vCPUs (AMD EPYC).", "a reference gas, relaxed in PBEsol in VASP, with its vibrations, 3 runs (2 to 3 atoms): 159 to 232 s each on 16 vCPUs (AMD EPYC).", "a reference gas, relaxed in RPBE in VASP, with its vibrations, 3 runs (2 to 3 atoms): 90 to 222 s each on 16 vCPUs (AMD EPYC, Intel Xeon).", "a reference gas, relaxed in r²SCAN+rVV10 in VASP, with its vibrations, 3 runs (2 to 3 atoms): 550 to 1,131 s each on 16 vCPUs (AMD EPYC, Intel Xeon).", "single points in r²SCAN and r²SCAN+rVV10 in VASP, with Bader charges by critic2, and r²SCAN's levels on the fine mesh, 6 runs (95 to 97 atoms): 4,371 to 8,955 s each on 32 vCPUs (AMD EPYC, Intel Xeon).", "a PBEsol single point in VASP, on the coarse mesh, 6 runs (95 to 97 atoms): 1,315 to 1,959 s each on 16 vCPUs (AMD EPYC, Intel Xeon).", "a RPBE single point in VASP, on the coarse mesh, 6 runs (95 to 97 atoms): 1,810 to 2,593 s each on 16 vCPUs (AMD EPYC, Intel Xeon).", "a search for forms and paths with the learned potential PET-OMat-S 1.0, which only proposes structures (97 atoms): 415 s on 8 vCPUs (Intel Xeon).", "a search for forms and paths with the learned potential PET-MAD-S 1.6, which only proposes structures (97 atoms): 485 s on 8 vCPUs (AMD EPYC).", "the choice of the next runs, with any further paths from the learned potential PET-OMat-S 1.0, 5 runs: 1 to 3 s each on 4 vCPUs (AMD EPYC, Intel Xeon).", "a r²SCAN single point in VASP, to screen a proposed structure, 11 runs (96 to 97 atoms): 883 to 1,632 s each on 16 vCPUs (AMD EPYC, Intel Xeon).", "a r²SCAN relaxation in VASP, with the guest's force constants, 4 runs (96 to 97 atoms): 3,350 to 8,666 s each on 32 vCPUs (AMD EPYC, Intel Xeon).", "a r²SCAN search for a saddle in VASP, with the guest's force constants and a descent to its ends, 3 runs (97 atoms): 5,276 to 9,689 s each on 32 vCPUs (AMD EPYC, Intel Xeon).", "a r²SCAN search for a saddle in VASP, from an elastic band, with the guest's force constants and a descent to its ends (97 atoms): 32,174 s on 32 vCPUs (AMD EPYC).", "PBEsol single points in VASP, with and without spin, 3 runs (96 to 97 atoms): 2,673 to 3,765 s each on 16 vCPUs (AMD EPYC).", "a search for single sites' forms with the learned potential PET-MAD-S 1.6, which only proposes structures (95 atoms): 190 s on 4 vCPUs (AMD EPYC).", "a search for single sites' forms with the learned potential PET-OMat-S 1.0, which only proposes structures (95 atoms): 109 s on 4 vCPUs (AMD EPYC).", "a r²SCAN relaxation in VASP (95 atoms): 1,667 s on 32 vCPUs (AMD EPYC).", "a search for the guest's forms at a vacancy with the learned potential PET-OMat-S 1.0, which only proposes structures (96 atoms): 125 s on 8 vCPUs (AMD EPYC).", "a search for the guest's forms at a vacancy with the learned potential PET-MAD-S 1.6, which only proposes structures (96 atoms): 314 s on 8 vCPUs (AMD EPYC)."]}